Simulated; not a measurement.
{"series": "Adsorption of Pt(MeCp)Me3 on rutile TiO₂(110)", "what_changes": "how the surface is ended", "about": "These values are gathered from the members' own records, and the series may have further members that aren't given here. A pair of members is compared in the methods that have both. The methods disagree on it if two put it in opposite orders, each by more than any stated margin, and it's otherwise too close to tell if one is within that margin. Signs are counted likewise. A percentage is null where the mean size is within the margin. Agreement between methods doesn't show that they're right.", "quantities": [{"quantity": "adsorption energy, in eV", "methods_and_checks": ["Plane-wave PAW DFT, with one adsorbate in a periodic slab's cell. A learned potential proposed the poses, r²SCAN+rVV10 relaxed the best, and the other functionals took its lowest structure, which they relaxed again on metals and left as it was elsewhere, so another form may be lower in them. Each value is for the lowest structure found in which the adsorbate stays whole, counted from the clean slab and the free adsorbate, and is negative for binding. A member that reacted in every start, or in effect in its lowest structure, is missing. Reactions weren't searched for and no barrier was calculated, so a member with no remark on a lower product may be only metastable too. Members can also differ in their cell, as each one's coverage shows, and unlike surfaces in their slab's thickness and in how fully they're ended."], "members": [{"member": "bare rutile TiO₂(110)", "note": "0.9 per nm²; H partly bonded to the surface's Ti at 2.38 Å; its class is unchecked against measurements", "r²SCAN+rVV10": -1.18, "rev-vdW-DF2": -0.94, "RPBE-D3": -1.18, "HSE06-D3": -1.43, "ωB97M-V": -1.24}, {"member": "chlorinated rutile TiO₂(110), with 2.6 terminal Cl and 2.6 bridging Cl per nm²", "note": "0.9 per nm²; C bonded to the surface's Ti at 2.61 Å; its class is unchecked against measurements", "r²SCAN+rVV10": -1.04, "rev-vdW-DF2": -0.85, "RPBE-D3": -0.91, "HSE06-D3": -1.2, "ωB97M-V": -1.06}, {"member": "fluorinated rutile TiO₂(110), with 5.2 terminal F and 5.2 bridging F per nm²", "note": "0.9 per nm²; no bond to the surface; counted from a metastable form of the clean slab; its class is unchecked against measurements; its own record has a doubt", "r²SCAN+rVV10": -0.93, "rev-vdW-DF2": -0.86, "RPBE-D3": -0.89, "HSE06-D3": -0.74}], "agreement": {"margin": 0.05, "all methods": {"on_each_member's_sign": {"agree": 3, "disagree": 0}, "on_each_pair's_order": {"agree": 2, "disagree": 0, "too_close_to_tell": 1}}, "rev-vdW-DF2 against r²SCAN+rVV10": {"on_each_member's_sign": {"agree": 3, "disagree": 0}, "on_each_pair's_order": {"agree": 2, "disagree": 0, "too_close_to_tell": 1}, "mean_difference": 0.167, "mean_absolute_difference_as_percent_of_the_mean_size": 15.9, "mean_absolute_difference_in_changes_between_members_as_percent_of_their_mean_size": 68.0}, "RPBE-D3 against r²SCAN+rVV10": {"on_each_member's_sign": {"agree": 3, "disagree": 0}, "on_each_pair's_order": {"agree": 2, "disagree": 0, "too_close_to_tell": 1}, "mean_difference": 0.0567, "mean_absolute_difference_as_percent_of_the_mean_size": 5.4, "mean_absolute_difference_in_changes_between_members_as_percent_of_their_mean_size": 52.0}, "HSE06-D3 against r²SCAN+rVV10": {"on_each_member's_sign": {"agree": 3, "disagree": 0}, "on_each_pair's_order": {"agree": 3, "disagree": 0}, "mean_difference": -0.0733, "mean_absolute_difference_as_percent_of_the_mean_size": 19.0, "mean_absolute_difference_in_changes_between_members_as_percent_of_their_mean_size": 176.0}, "ωB97M-V against r²SCAN+rVV10": {"on_each_member's_sign": {"agree": 2, "disagree": 0}, "on_each_pair's_order": {"agree": 1, "disagree": 0}, "mean_difference": -0.04, "mean_absolute_difference_as_percent_of_the_mean_size": 3.6, "mean_absolute_difference_in_changes_between_members_as_percent_of_their_mean_size": 28.6}}}]}